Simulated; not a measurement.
{"series": "Defects between the sites in monoclinic HfO2, at the charge +1", "what_changes": "the guest", "about": "These values are gathered from the members' own records, and the series may have further members that aren't given here. A pair of members is compared in the methods that have both. The methods disagree on it if two put it in opposite orders, each by more than any stated margin, and it's otherwise too close to tell if one is within that margin. Signs are counted likewise. A percentage is null where the mean size is within the margin. Agreement between methods doesn't show that they're right.", "quantities": [{"quantity": "the relaxation volume with the Fermi level tied to the conduction band's edge, in Å³", "methods_and_checks": ["Plane-wave PAW DFT, from supercells' stresses, with each method on its own lattice. Against measurements, and as a share of their mean size, HSE06 missed the volumes of 12 dopants in Si, Ge, GaAs and diamond by 20% on average, the pressure shifts of 16 levels in Si, Ge, GaAs and InP by 19%, and the traceless dipoles of 6 defects in Si and diamond by 26%, with every clear sign right. Most of those levels' shifts are largely the band's own. No other host was checked, and so no oxide or nitride."], "members": [{"member": "an interstitial Ag", "HSE06": 11.1, "DD-r²SCAN": 12.5, "r²SCAN": 12.4}, {"member": "an interstitial Au", "HSE06": 11.7, "DD-r²SCAN": 12.7, "r²SCAN": 12.7}, {"member": "an interstitial B", "HSE06": 4.7, "DD-r²SCAN": 5.7, "r²SCAN": 5.7}, {"member": "an interstitial C", "HSE06": 3.6, "DD-r²SCAN": 4.3, "r²SCAN": 4.4}, {"member": "an interstitial Co", "HSE06": 6.1, "DD-r²SCAN": 7.3, "r²SCAN": 7.2}, {"member": "an interstitial Cu", "HSE06": 6.2, "DD-r²SCAN": 6.8, "r²SCAN": 6.7}, {"member": "an interstitial Fe", "HSE06": 6.7, "DD-r²SCAN": 8.0, "r²SCAN": 7.9}, {"member": "an interstitial H", "HSE06": 0.8, "DD-r²SCAN": 0.8, "r²SCAN": 0.8}, {"member": "an interstitial Ir", "HSE06": 11.3, "DD-r²SCAN": 13.3, "r²SCAN": 13.4}, {"member": "an interstitial Li", "HSE06": 2.6, "DD-r²SCAN": 3.4, "r²SCAN": 3.3}, {"member": "an interstitial Mo", "HSE06": 15.0, "DD-r²SCAN": 18.2, "r²SCAN": 18.1}, {"member": "an interstitial N", "HSE06": 2.5, "DD-r²SCAN": 3.1, "r²SCAN": 3.4}, {"member": "an interstitial Ni", "HSE06": 6.1, "DD-r²SCAN": 7.3, "r²SCAN": 7.3}, {"member": "an interstitial O", "HSE06": 6.8, "DD-r²SCAN": 8.7, "r²SCAN": 8.3}, {"member": "an interstitial Rh", "HSE06": 9.6, "DD-r²SCAN": 11.4, "r²SCAN": 11.4}, {"member": "an interstitial Ru", "HSE06": 8.8, "DD-r²SCAN": 10.6, "r²SCAN": 10.5}, {"member": "an interstitial Ta", "HSE06": 13.6, "DD-r²SCAN": 15.5, "r²SCAN": 15.5}, {"member": "an interstitial W", "HSE06": 16.0, "DD-r²SCAN": 19.1, "r²SCAN": 18.9}], "agreement": {"margin": 0.7, "all methods": {"on_each_member's_sign": {"agree": 18, "disagree": 0}, "on_each_pair's_order": {"agree": 139, "disagree": 0, "too_close_to_tell": 14}}, "DD-r²SCAN against HSE06": {"on_each_member's_sign": {"agree": 18, "disagree": 0}, "on_each_pair's_order": {"agree": 139, "disagree": 0, "too_close_to_tell": 14}, "mean_difference": 1.42, "mean_absolute_difference_as_percent_of_the_mean_size": 17.8, "mean_absolute_difference_in_changes_between_members_as_percent_of_their_mean_size": 18.0}, "r²SCAN against HSE06": {"on_each_member's_sign": {"agree": 18, "disagree": 0}, "on_each_pair's_order": {"agree": 139, "disagree": 0, "too_close_to_tell": 14}, "mean_difference": 1.37, "mean_absolute_difference_as_percent_of_the_mean_size": 17.2, "mean_absolute_difference_in_changes_between_members_as_percent_of_their_mean_size": 16.9}}}]}